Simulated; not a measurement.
{"material": "amorphous Si₆₉Al₃₁ oxide", "family": "silicate, aluminate and oxynitride glasses", "design": {"Al": 31, "Mg": 0, "Sr": 0, "La": 0, "Y": 0, "Sc": 0, "Ta": 0, "Ti": 0, "nitrogen": 0}, "nominal_atomic_percent": {"Si": 24.25, "Al": 10.9, "O": 64.85}, "method": "One small cell of this glass, which a learned potential quenched from the melt. r²SCAN in the DFT code relaxed the atoms without spin, in a cell whose volume the potential had set, and HSE06 was run on the result. A gap lies between a cell's highest filled and lowest empty levels at Γ, so tail and defect states count. The formation energy is from the elements' crystals and O₂ and N₂ molecules, with no correction. The quench is many orders of magnitude faster than any real melt's, and the glass has no hydrogen or pores, so a deposited film may be denser or lighter. This composition may crystallise or unmix when it is really melted.", "check_against_measurements": "None of these values has been checked against measurements.", "atoms_in_the_cell": {"Al": 10, "O": 53, "Si": 19}, "shows_crystalline_order": false, "formation_energy_ev_per_atom": -2.934, "r2scan_gap_ev": 4.767, "hse06_gap_ev": 5.859, "relaxation": {"converged": true, "steps": 5, "energy_change_ev": -0.085, "largest_force_left_ev_per_angstrom": 0.032}, "structure_from_the_learned_potential": {"cubic_cell_side_angstrom": 10.56, "positions_angstrom": {"Al": [[2.439, 1.101, 2.797], [6.362, 3.482, 0.892], [9.126, 10.217, 10.461], [9.376, 6.1, 6.027], [2.371, 10.148, 7.819], [3.446, 3.524, 1.278], [10.462, 8.428, 8.199], [2.9, 4.691, 7.7], [8.148, 8.925, 5.438], [0.769, 8.645, 5.72]], "O": [[6.643, 5.052, 5.099], [0.041, 4.881, 9.685], [1.255, 3.482, 7.663], [1.204, 0.485, 3.835], [1.168, 7.878, 9.181], [2.378, 8.162, 5.257], [2.053, 3.859, 0.337], [5.902, 4.444, 10.051], [2.736, 2.903, 2.858], [5.046, 7.194, 5.991], [2.459, 1.09, 6.973], [9.447, 2.677, 8.695], [4.878, 2.336, 1.122], [6.836, 2.854, 8.224], [7.535, 9.424, 3.924], [3.789, 8.159, 10.032], [7.794, 7.132, 5.942], [4.197, 5.113, 1.472], [8.954, 8.898, 9.088], [1.636, 6.506, 0.623], [0.814, 9.615, 7.232], [4.059, 0.507, 2.934], [9.067, 0.982, 3.631], [6.642, 0.909, 2.465], [6.574, 4.046, 2.537], [6.277, 8.961, 9.234], [5.665, 7.506, 0.913], [1.587, 9.13, 1.147], [4.411, 4.242, 4.233], [2.865, 5.89, 8.94], [2.847, 5.799, 6.341], [10.281, 7.496, 6.651], [8.547, 9.987, 1.474], [1.887, 5.165, 3.778], [3.213, 8.27, 7.614], [0.762, 7.333, 2.919], [0.138, 0.152, 10.178], [4.363, 3.795, 7.899], [9.915, 5.713, 4.439], [2.089, 1.115, 1.125], [5.17, 10.186, 0.657], [0.07, 4.962, 1.882], [9.575, 4.89, 7.226], [2.335, 3.155, 5.429], [7.706, 2.58, 0.212], [7.939, 0.533, 9.237], [5.562, 6.401, 3.221], [6.377, 5.516, 7.643], [7.582, 9.66, 6.916], [2.605, 10.376, 9.478], [3.379, 7.533, 2.268], [0.084, 1.688, 5.802], [9.939, 9.61, 5.088]], "Si": [[10.346, 0.618, 4.559], [5.225, 8.726, 10.496], [7.948, 0.013, 2.865], [5.16, 0.788, 1.813], [0.958, 5.014, 0.482], [10.305, 4.021, 8.342], [2.709, 7.463, 9.069], [6.372, 6.235, 6.182], [5.832, 4.865, 3.692], [1.628, 10.476, 0.184], [1.497, 2.242, 6.455], [4.672, 6.615, 1.884], [5.828, 4.171, 8.468], [3.4, 7.305, 6.196], [0.448, 5.75, 3.278], [7.962, 2.262, 9.23], [7.539, 9.61, 8.489], [2.848, 3.94, 4.135], [1.855, 7.674, 1.746]]}}, "structure_relaxed_by_dft": {"cubic_cell_side_angstrom": 10.56, "positions_angstrom": {"Al": [[2.422, 1.115, 2.79], [6.369, 3.471, 0.905], [9.138, 10.226, 10.495], [9.371, 6.101, 6.027], [2.379, 10.151, 7.812], [3.449, 3.52, 1.254], [10.468, 8.441, 8.229], [2.924, 4.694, 7.693], [8.144, 8.917, 5.446], [0.759, 8.657, 5.734]], "O": [[6.627, 5.045, 5.1], [0.054, 4.898, 9.671], [1.253, 3.482, 7.646], [1.18, 0.504, 3.829], [1.184, 7.869, 9.178], [2.363, 8.176, 5.253], [2.05, 3.849, 0.317], [5.9, 4.412, 10.049], [2.728, 2.915, 2.835], [5.026, 7.195, 5.971], [2.468, 1.094, 6.963], [9.458, 2.688, 8.72], [4.881, 2.327, 1.121], [6.861, 2.871, 8.21], [7.517, 9.418, 3.94], [3.801, 8.156, 10.032], [7.777, 7.122, 5.95], [4.206, 5.1, 1.469], [8.946, 8.888, 9.128], [1.664, 6.483, 0.637], [0.814, 9.618, 7.247], [4.03, 0.505, 2.94], [9.04, 0.99, 3.649], [6.615, 0.905, 2.494], [6.577, 4.013, 2.554], [6.273, 8.982, 9.245], [5.688, 7.49, 0.907], [1.63, 9.136, 1.142], [4.4, 4.256, 4.235], [2.928, 5.891, 8.931], [2.829, 5.821, 6.356], [10.247, 7.521, 6.668], [8.529, 10.009, 1.494], [1.87, 5.168, 3.779], [3.201, 8.286, 7.601], [0.781, 7.343, 2.899], [0.156, 0.099, 10.152], [4.361, 3.771, 7.89], [9.914, 5.771, 4.427], [2.067, 1.127, 1.114], [5.16, 10.167, 0.696], [0.071, 4.963, 1.873], [9.569, 4.884, 7.225], [2.316, 3.134, 5.397], [7.715, 2.569, 0.213], [7.965, 0.537, 9.243], [5.576, 6.384, 3.211], [6.34, 5.515, 7.637], [7.613, 9.661, 6.935], [2.632, 10.399, 9.465], [3.406, 7.531, 2.249], [0.071, 1.679, 5.817], [9.936, 9.609, 5.079]], "Si": [[10.325, 0.628, 4.56], [5.231, 8.725, 10.52], [7.919, 0.017, 2.886], [5.139, 0.787, 1.836], [0.97, 5.011, 0.479], [10.311, 4.019, 8.341], [2.73, 7.455, 9.057], [6.341, 6.224, 6.177], [5.828, 4.85, 3.688], [1.653, 10.472, 0.176], [1.493, 2.232, 6.442], [4.687, 6.597, 1.876], [5.818, 4.157, 8.467], [3.383, 7.319, 6.186], [0.447, 5.77, 3.258], [7.965, 2.275, 9.23], [7.556, 9.614, 8.508], [2.842, 3.941, 4.111], [1.882, 7.67, 1.73]]}}, "run_times": ["a learned potential's quench at 7 K/ps in LAMMPS, 4 melts to a run, 4 runs (401 atoms): 3,141 to 5,844 s each on 4 vCPUs (AMD EPYC, Intel Xeon).", "a learned potential's quench of 6 small cells in LAMMPS (77 atoms): 320 s on 4 vCPUs (AMD EPYC).", "r²SCAN relaxation, 6 runs (77 to 82 atoms): 15 to 57 s each on 16 vCPUs (AMD EPYC, Intel Xeon).", "r²SCAN single point, 6 runs (77 to 82 atoms): 5 to 10 s each on 16 vCPUs (AMD EPYC, Intel Xeon).", "HSE06 single point, 6 runs (77 to 82 atoms): 10 to 32 s each on 16 vCPUs (AMD EPYC, Intel Xeon)."]}